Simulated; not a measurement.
{"formula": "Sc2Co3Cu4", "space_group": "Fmmm", "property": "magnetic ground state among collinear orders", "method": {"name": "r²SCAN", "program": "dft", "known_error": "On metals of V to Ni other than oxides and halides in our tests, it told rightly whether a magnet has a net moment or is an antiferromagnet in 82 of 96, made strong magnets' net moments 14% too large on average, and gave moments to 13 of 22 that have no magnetic order. Its competing phases and elements may have used any of our builds. Put on one zero, their energies agreed within 0.13 meV per atom in nine of ten, but about one magnetic run in fifty ended in another state."}, "notes": ["The moments are spins alone, and a site's is that within a sphere whose radius is about 0.4 of its atom's shortest bond.", "A label such as Co1 counts that element's sites, in the structure's order.", "Plain r²SCAN's moments in the antiferromagnetic metals that we tested were about right where the measured ones are large, but 1 to 2 μB too high where those are about 2 μB or less. Plain r²SCAN also gives moments, small or large, to many metals that have no magnetic order."], "caution": "Some of these results are doubtful; see the notes after them.", "values": {"magnetic_order": "antiferromagnetic", "kind_of_order_is_decided_in_this_method": true, "net_moment_μB_per_formula_unit": 0.0, "site_moments_μB": {"Sc": [0.24, -0.24], "Co1": [1.54, -1.54], "Co2": [1.65, -1.65]}, "list_of_orders": [{"order": "the ground state's order (spins opposed in none of the Co2–Co2 pairs at 2.32 Å, none of the Co1–Co2 pairs at 2.36 Å, none of the Co2–Co2 pairs at 6.21 Å and all at 6.24 Å)", "energy_meV_per_magnetic_atom": -12.4}, {"order": "parallel spins", "energy_meV_per_magnetic_atom": 0}, {"order": "spins opposed in none of the Co2–Co2 pairs at 2.32 Å, half of the Co1–Co2 pairs at 2.36 Å, all of the Co2–Co2 pairs at 6.21 Å and none at 6.24 Å", "energy_meV_per_magnetic_atom": 139}, {"order": "spins opposed in all of the Co2–Co2 pairs at 2.32 Å, half of the Co1–Co2 pairs at 2.36 Å, none of the Co2–Co2 pairs at 6.21 Å and all at 6.24 Å", "energy_meV_per_magnetic_atom": 237}]}, "structure": {"cell": {"a": 4.654, "b": 8.248, "c": 12.451}, "sites": [["Sc", "8i", 0, 0, 0.374], ["Co", "4a", 0, 0, 0], ["Co", "8e", 0.25, 0.25, 0], ["Cu", "16m", 0, 0.1638, 0.1732]], "relaxed_in": "r²SCAN", "starting_structure": "a guess, made by putting other elements into another crystal's structure, and relaxing or resizing it with learned potentials"}, "ground_state": {"method": "r²SCAN", "program": "dft", "energy_above_hull_meV_per_atom": 0}, "notes_on_the_results": {"notes": ["By their coarse meshes of k-points, the list's energies can be several meV off.", "Spins are parallel out to 6.17 Å, and opposed in 1/3 of the Co2–Co2 pairs at 6.22 Å and in none of the Co1–Co2 pairs at 6.29 Å. The spins form alternating (001) layers, 6.2 Å apart.", "This is the lowest state found from 12 collinear starts. The list's distances and energies, per Co, are from rougher runs with fewer k-points, on the structure relaxed from parallel spins. With the two compared states relaxed and with the full k-points, this state lies 11.3 meV per Co below parallel spins. The list leaves out further states, from +144 up."]}}